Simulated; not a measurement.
{"film": "amorphous InGaZnO₄ of low density (5.53 g/cm³)", "defect": "one H in an oxygen vacancy", "series": "Single H atoms in oxygen vacancies in amorphous InGaZnO₄ of low density (5.53 g/cm³), from site to site", "method": "Plane-wave PAW DFT in our DFT code, at the one k-point (¼, ¼, ¼) and at the film's own fixed lattice. r²SCAN found the structures, with the middle of a smooth cutoff at 330 eV in the searches and then at 540 eV. HSE06, DD-PBE0 and HISS are single points at those structures, at 510 eV. DD-PBE0 has 1/ε∞ = 0.292 of exact exchange, by the film's calculated ε∞, and HISS is a double range-separated hybrid. An even number of electrons was relaxed without spin, and then tested for a lower magnetic state in r²SCAN, but in the hybrids only at saddles with a narrow gap. \"HSE06, relaxed\" is no single point, but has each structure converged again in HSE06. At each charge DFT relaxed starting structures about the site, and for a full shell that stayed there a learned potential proposed more. The lowest form at the site was taken, which needn't be the lowest in the cell. Where hops were searched, it then settled, step by step, into any lower minimum that it reaches with its electrons kept, either over less than 0.2 eV or, if that minimum is no hop away, by a way no higher than its lowest hop. Values are for the settled form unless they say otherwise. Only forms with the H on metal were searched, and a hydroxyl beside trapped electrons may lie lower. Further electrons count as the defect's if a metal within 4.2 Å of the H has a good share of them, so their trap may be a new bond beside it. Some starts at −1 moved metals or an O by 1 to 3 Å to make room for one, and how fast such a form arises is unknown. The learned potential followed up only the first round of those starts, and only where that gave a new or lower form. A hop moves an O or H by over 1.5 Å to another site, or changes what an H is bonded to. It keeps any trapped electrons at every minimum and saddle on its way, and in r²SCAN has a barrier back of at least 0.15 eV. Its barrier is r²SCAN's highest saddle over the start, with no zero-point energy or correction for images. Where it has several, those within 0.1 eV of that one were tested too, and some lower ones, as where its prefactor is large. Its rate adds the waiting time over any of them that lengthens the wait by a quarter or more in some method. An untested one may still be the slowest. A rate is along that one way, and counts no time in any minimum but the start. A hop's end may fall further. A single hop may be undone, so these aren't the activation energies of diffusion. Climbing-image nudged elastic bands (NEBs) ran towards the likeliest neighbouring minima. A saddle was sought at each hump, and any that converged was relaxed down both sides, until saddles, or NEBs with no hump, joined the two ends, or a few rounds had run. The lowest hops found are given, with each sort of end in turn. Rates are from harmonic transition-state theory with quantum modes and no thermal expansion, times Skodje and Truhlar's tunnelling factor for a parabolic barrier. A prefactor is one saddle's rate divided by exp(−barrier/kT), so it includes the zero-point energy, which the barrier leaves out. Every method's rate has r²SCAN's prefactor, in which any other mode within 15 cm⁻¹ of zero counts as 15. The modes are the whole cell's, at the lower cutoff. Structures and charges are r²SCAN's. In, Ga and Zn count as bonded to O within 2.65, 2.35 and 2.5 Å, and to H within 2.45, 2.2 and 2.25. A bond to O is broken or made if it passes that by 0.15 Å on both sides. Coordinates are in Å from the O, the vacant site, the H or the middle of two H.", "film's_making": "The film is modelled by 8 cubic, periodic and stoichiometric cells of 168 atoms, with no surface and no hydrogen of their own. A learned potential cooled each from a melt, at 10 K/ps from 1,900 to 700 K, in a swollen box that it then released, which left it less dense, with wider voids. r²SCAN relaxed the cells to zero pressure, though a cube keeps a shear stress of about 1 GPa, and aged them: it put a vacancy (neutral, and +2) or a proton at each O, or a hydride beside each metal atom, relaxed, undid that and relaxed again, and kept any form that was over 0.04 eV lower with no O–O or metal–metal bond. A wider search can still find lower ones. A sputtered or ALD film isn't made so, and its structure may differ.", "known_errors": "At 34 sites r²SCAN's search was repeated with twice the effort and another seed. Of their 50 lowest barriers, 37 stayed within 0.05 eV. The rest moved by a median of 24%, and three several-fold, mostly as the defect began in another form. At the full cutoff and with opposite finite differences, 12 hops' r²SCAN prefactors moved by 0.08 of a decade (root mean square; 20%), but the harmonic approximation itself wasn't tested. Converged again in cells eight times as large, in r²SCAN at the lower cutoff, 61 barriers moved by 0.10 eV (root mean square; 12% of their mean), and most where the defect rearranges the film widely. Nine more had saddles whose filled level lay over r²SCAN's conduction edge or within 0.3 eV of it, and at least four of those ionised. Even with their electrons kept at the defect, the nine fell by 25% on average (17% in HSE06 at those structures), and two by over 75%. At the same structures, 31 r²SCAN barriers differed in VASP by 0.05 eV (root mean square; 6%). Against the RPA at the same structures, 36 barriers of defects with H were on average 12% lower in r²SCAN, and 7 to 8% in HSE06 and DD-PBE0, while HISS's scattered by 12%. For 24 of bare vacancies, the root mean square difference was 5% in HSE06 and DD-PBE0, 10% in r²SCAN and 14% in HISS.", "lab_check": "We found no measured barrier or rate that is known to be this defect's, so these values are unchecked. Models of films' anneals and transistors' drift that were built on like calculations have missed their tests against measurements.", "cell": {"atoms": "In24 Ga24 Zn24 O96", "side_Å": 13.14, "film's_density_g/cm³": 5.53}, "site": "cell 7, site 152 (InGaZn2), an O that was chosen at random, apart from its cell's others", "charges": [{"charge": "+1", "start": {"vacant_O_site_in_the_perfect_film,_which_isn't_the_chosen_one": {"its_metals_(and_how_many_O_each_has)": "Ga at 1.92 Å (5 O), Ga at 1.95 Å (5 O), Zn at 2.09 Å (5 O), Ga at 2.14 Å (5 O)", "Bader_charge_e": -1.35, "electron's_potential_energy_over_the_mean_at_O_eV": 0.55}, "hydrogen_is": "H on metal", "hydrogen": [{"nearest_O_Å": 2.271, "its_metals": "In at 1.73 Å (4 O)", "Bader_charge_e": -0.33}]}, "search": "91 relaxations at neighbouring places, 41 NEBs and 52 saddles", "ionising": "It can give electrons to the conduction band, as it becomes a hydroxyl. In r²SCAN the lowest such way found has its top 1.46 eV over the start. That is only an upper bound, and has no rate, since the band lies well over its true edge at this k-point.", "hops": [{"hop": "from H on metal to a hydroxyl", "saddles_on_the_way": 1, "H_moves_Å": [1.43], "film's_change": {"furthest_move": "O by 0.50 Å", "bonds_broken": "1 In–O"}, "saddle": {"its_unstable_mode_moves_most": "H", "hydrogen": [{"nearest_O_Å": 1.411, "next_O_Å": 2.96, "between_those_O_Å": 3.38, "nearest_O's_metals": "Zn at 1.90 Å (4 O), Ga at 1.90 Å (4 O), Zn at 2.08 Å (4 O)", "its_metals": "In at 1.94 Å (4 O)", "Bader_charge_e": 0.07}], "atoms_within_3.5_Å_of_the_moving_H_xyz": "H 0.00 0.00 0.00; O -0.35 0.92 1.01; In 0.80 -1.44 -1.02; Zn -0.31 -0.80 2.17; Zn 0.71 2.50 1.02; Zn -2.28 -1.70 -0.30; O -1.18 -2.33 1.38; Ga -1.99 1.31 1.90; O 1.57 -1.01 2.42; O -3.06 0.25 0.82; O 3.02 -0.94 -0.81; O -2.81 -0.52 -1.76; O -1.02 -3.06 -1.17", "imaginary_wavenumber_cm⁻¹": 1047}, "end": {"hydrogen_is": "a hydroxyl", "hydrogen": [{"nearest_O_Å": 0.976, "next_O_Å": 2.71, "between_those_O_Å": 2.82, "nearest_O's_metals": "Ga at 1.95 Å (4 O), Zn at 1.95 Å (4 O), Zn at 2.18 Å (4 O)", "Bader_charge_e": 0.56}], "trapped_electrons": {"of_the_highest_filled_level": "In with 3 O has 34% (and gains 1.04 e)"}}, "end_over_the_start_eV": {"r²SCAN": -0.21, "HSE06": -0.28, "DD-PBE0": -0.23, "HISS": -0.11}, "barrier_eV": {"r²SCAN": 0.42, "HSE06": 0.49, "DD-PBE0": 0.56, "HISS": 0.74}, "barrier's_range_across_methods": {"eV": 0.32, "percent_of_their_mean": 58}, "zero-point_change_eV": -0.1, "rates": {"100 °C": {"prefactor_THz": 200.0, "log10_of_the_rate_per_second": {"r²SCAN": 8.7, "HSE06": 7.7, "DD-PBE0": 6.8, "HISS": 4.3}, "range_in_decades": 4.3, "H's_rate_over_D's": 3.0}, "250 °C": {"prefactor_THz": 72.0, "log10_of_the_rate_per_second": {"r²SCAN": 9.8, "HSE06": 9.2, "DD-PBE0": 8.5, "HISS": 6.8}, "range_in_decades": 3.1, "H's_rate_over_D's": 2.1}, "400 °C": {"prefactor_THz": 47.0, "log10_of_the_rate_per_second": {"r²SCAN": 10.6, "HSE06": 10.0, "DD-PBE0": 9.5, "HISS": 8.2}, "range_in_decades": 2.4, "H's_rate_over_D's": 1.8}}, "notes": ["At the end, relaxing in HSE06 led to another structure, with a move of 0.8 Å, so that has no value."]}, {"hop": "H moves among the metals", "saddles_on_the_way": 3, "H_moves_Å": [2.31], "film's_change": {"furthest_move": "In by 1.27 Å", "move_over_0.5_Å": "1 In and 4 O", "bonds_broken": "1 Ga–O and 1 Zn–O", "bonds_made": "3 In–O and 1 Ga–O"}, "saddle": {"its_unstable_mode_moves_most": "H", "hydrogen": [{"nearest_O_Å": 2.386, "its_metals": "In at 1.90 Å (4 O), In at 2.25 Å (6 O)", "Bader_charge_e": -0.43}], "atoms_within_3.5_Å_of_the_moving_H_xyz": "H 0.00 0.00 0.00; In 1.43 -0.73 1.00; In 0.13 -1.54 -1.64; O 1.84 0.05 -1.52; O 0.17 0.12 2.56; Zn -1.61 0.40 1.97; O 0.41 -2.54 0.27; O -1.79 2.09 1.00; O -2.47 -1.20 1.29; In 2.18 2.03 -0.78; O -2.14 -1.92 -1.25; Zn -1.51 -2.78 0.50; O 0.00 -0.50 -3.42", "imaginary_wavenumber_cm⁻¹": 70}, "end": {"hydrogen_is": "H on metal", "hydrogen": [{"nearest_O_Å": 2.411, "its_metals": "In at 1.89 Å (4 O), In at 1.90 Å (5 O)", "Bader_charge_e": -0.41}]}, "end_over_the_start_eV": {"r²SCAN": 0.21, "HSE06": 0.3, "DD-PBE0": 0.29, "HISS": 0.33}, "barrier_eV": {"r²SCAN": 0.62, "HSE06": 0.76, "DD-PBE0": 0.77, "HISS": 0.87}, "barrier's_range_across_methods": {"eV": 0.26, "percent_of_their_mean": 34}, "zero-point_change_eV": -0.02, "rates": {"100 °C": {"prefactor_THz": 9.3, "log10_of_the_rate_per_second": {"r²SCAN": 4.6, "HSE06": 2.7, "DD-PBE0": 2.5, "HISS": 1.2}, "range_in_decades": 3.5, "H's_rate_over_D's": 1.2}, "250 °C": {"prefactor_THz": 7.9, "log10_of_the_rate_per_second": {"r²SCAN": 6.9, "HSE06": 5.6, "DD-PBE0": 5.5, "HISS": 4.5}, "range_in_decades": 2.5, "H's_rate_over_D's": 1.1}, "400 °C": {"prefactor_THz": 7.2, "log10_of_the_rate_per_second": {"r²SCAN": 8.2, "HSE06": 7.2, "DD-PBE0": 7.1, "HISS": 6.3}, "range_in_decades": 1.9, "H's_rate_over_D's": 1.1}}}, {"hop": "from H on metal to a hydroxyl", "saddles_on_the_way": 2, "H_moves_Å": [2.59], "film's_change": {"furthest_move": "In by 1.09 Å", "move_over_0.5_Å": "1 In, 2 Ga and 5 O", "bonds_broken": "2 In–O and 1 Ga–O", "bonds_made": "1 Ga–O"}, "saddle": {"its_unstable_mode_moves_most": "H", "hydrogen": [{"nearest_O_Å": 1.42, "next_O_Å": 2.53, "between_those_O_Å": 3.18, "nearest_O's_metals": "Ga at 1.88 Å (4 O), Zn at 2.05 Å (4 O), In at 2.10 Å (5 O)", "its_metals": "In at 1.83 Å (2 O), Zn at 2.07 Å (4 O)", "Bader_charge_e": 0.07}], "atoms_within_3.5_Å_of_the_moving_H_xyz": "H 0.00 0.00 0.00; O -1.38 -0.05 -0.32; In 1.79 0.06 0.35; Zn -0.98 -1.41 1.16; O 1.00 1.30 -1.92; In -1.87 1.84 0.47; Ga -1.64 -0.68 -2.07; O -0.01 -1.57 -2.30; Ga 1.39 -0.33 -2.55; O -0.04 -2.95 0.38; O -1.75 0.77 2.30; O 0.94 1.45 2.53; O 2.77 -0.80 -1.41; O 0.17 -1.83 2.81; Ga -0.44 2.18 -2.52", "imaginary_wavenumber_cm⁻¹": 742}, "end": {"hydrogen_is": "a hydroxyl", "hydrogen": [{"nearest_O_Å": 0.997, "next_O_Å": 1.8, "between_those_O_Å": 2.73, "nearest_O's_metals": "Ga at 1.99 Å (4 O), In at 2.17 Å (5 O), Zn at 2.23 Å (5 O)", "Bader_charge_e": 0.59}], "trapped_electrons": {"of_the_highest_filled_level": "In with 2 O has 31% (and gains 0.96 e)"}}, "end_over_the_start_eV": {"r²SCAN": 0.02, "HSE06": -0.1, "DD-PBE0": -0.04, "HISS": 0.12}, "barrier_eV": {"r²SCAN": 0.65, "HSE06": 0.57, "DD-PBE0": 0.62, "HISS": 0.67}, "barrier's_range_across_methods": {"eV": 0.09, "percent_of_their_mean": 15}, "zero-point_change_eV": -0.04, "rates": {"100 °C": {"prefactor_THz": 300.0, "log10_of_the_rate_per_second": {"r²SCAN": 5.7, "HSE06": 6.7, "DD-PBE0": 6.2, "HISS": 5.5}, "range_in_decades": 1.2, "H's_rate_over_D's": 2.0}, "250 °C": {"prefactor_THz": 200.0, "log10_of_the_rate_per_second": {"r²SCAN": 8.0, "HSE06": 8.8, "DD-PBE0": 8.4, "HISS": 7.9}, "range_in_decades": 0.9, "H's_rate_over_D's": 1.6}, "400 °C": {"prefactor_THz": 170.0, "log10_of_the_rate_per_second": {"r²SCAN": 9.3, "HSE06": 9.9, "DD-PBE0": 9.6, "HISS": 9.2}, "range_in_decades": 0.7, "H's_rate_over_D's": 1.5}}}], "notes": ["At the start, relaxing in HSE06 led to another structure, with a move of 0.5 Å, so that has no value."]}], "note_on_the_runs": "A run of rough relaxations has up to four, with the time of all and the steps of the longest.", "run_times": ["rough r²SCAN relaxations of a search, in our DFT code, 27 runs (168 atoms): 293 to 830 s each on 8 vCPUs (AMD EPYC).", "rough r²SCAN bands, with their saddles and descents, in our DFT code, 41 runs (168 atoms): 133 to 2,485 s each on 8 vCPUs (AMD EPYC).", "r²SCAN saddle search and single point, in our DFT code, 4 runs (168 atoms): 249 to 328 s each on 8 vCPUs (AMD EPYC, Intel Xeon).", "single points in HSE06, DD-PBE0, HISS, with the search for lower states, in our DFT code, 6 runs (168 atoms): 39 to 60 s each on one H200.", "HSE06 saddle search and single point, in our DFT code, 3 runs (168 atoms): 28 to 36 s each on one H200.", "r²SCAN relaxation and single point, in our DFT code, 3 runs (168 atoms): 270 to 324 s each on 8 vCPUs (AMD EPYC).", "HSE06 relaxation and single point, in our DFT code, 3 runs (168 atoms): 22 to 24 s each on one H200.", "the whole cell's rough r²SCAN force constants, by finite differences, in our DFT code, 4 runs (168 atoms): 172 to 215 s each on one H200.", "the whole cell's rough r²SCAN force constants, by finite differences, in our DFT code (168 atoms): 208 s on one H100.", "single points in r²SCAN, HSE06, DD-PBE0, HISS, with the search for lower states, in our DFT code, 2 runs (168 atoms): 49 to 54 s each on one H100."]}